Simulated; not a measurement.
{"formula": "Gd2(CN2)3", "space_group": "R-3c", "property": "Bader charges", "method": {"name": "r²SCAN, with Bader's analysis of the density", "program": "our DFT code", "known_error": "In our tests on over 100 crystals, our DFT code's and VASP's mean charges of an element differed by 0.01 e in the median, and by about 0.3 e at most, in perchlorates, where our DFT code's match a calculation with all the electrons."}, "notes": ["A Bader charge is not an oxidation state: in a salt it's usually smaller, and in an alloy it also counts how the atoms share the space.", "Our own script averages the atoms' charges, and gives any maximum of the density on a bond between two like atoms of a non-metal or metalloid to those atoms.", "The remaining notes are on the crystal's structure and ground state.", "The gap in r²SCAN is typically 20 to 30% too narrow, by our tests.", "r²SCAN can choose the wrong magnetic order, or give one to a crystal that really has none."], "structure": {"cell": {"a": 6.569, "c": 29.904}, "sites": [["Gd", "12c", 0, 0, 0.1629], ["C", "18e", 0.2895, 0, 0.25], ["N", "36f", 0.0084, 0.4178, 0.9549]], "relaxed_in": "r²SCAN", "starting_structure": "a guess, made by putting other elements into another crystal's structure, and relaxing or resizing it with learned potentials"}, "values": {"mean_charges_e": {"Gd": 2.18, "C": 1.81, "N": -1.63}, "mean_basin_volumes_Å3": {"Gd": 16.0, "C": 7.1, "N": 19.9}}, "ground_state": {"method": "r²SCAN", "program": "our DFT code", "energy_above_hull_meV_per_atom": 22, "magnetic_order": "antiferromagnetic"}, "notes_on_the_results": {"notes": ["The basins leave out 7% of the cell, where the density is under 0.001 electrons per bohr³.", "The remaining notes are on the crystal's structure and ground state.", "The crystal lies 22 meV per atom above another structure of this formula, one built by analogy with a form of Sm₂C₃N₆, in space group C2/m."]}, "run_times": {"this_property": ["Our DFT code, r²SCAN single point with Bader charges (22 atoms, 108 k-points, spin-polarised): 27 s on 16 vCPUs (AMD EPYC)."]}}